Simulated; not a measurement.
{"formula": "Ca2SeAt2", "space_group": "R-3m", "property": "orbital make-up of the electronic states", "method": {"name": "r²SCAN+rVV10, with Löwdin's projections of the states", "program": "our DFT code", "known_error": "In our tests on 61 crystals, our DFT code and VASP agreed within 0.05 eV on a centre and 1 point on a share nine times in ten, but another choice of orbitals often changes a share by 10 to 60% of itself, and typically moves a centre by 0.1 eV, or by 0.3 for an early metal's d and 0.7 for a metal's p."}, "notes": ["Our DFT code projects the states on free atoms' orbitals, made orthogonal by Löwdin's method, and our own script averages over energy, so counts and shares are approximate.", "A shell's centre is the mean energy of the middle 80% of its filled states, over all its element's atoms, and its marks are the means around their 10% and 90% points. Its count includes its share of the bonds, so a formally empty shell has one too.", "Energies are from the valence-band top, and states are counted down to −17 eV. A shell may have gaps between its marks, so its centre is a mean and needn't be a level. Weight in a distant band can pull a mark far out, and the centre too.", "The shares of the highest filled and the lowest empty state are means over any states that are degenerate with them. Those within 0.3 eV can differ, since a flatter band nearby can outweigh that state.", "The rest of the states lies in shells that aren't named, such as most elements' outer s, or in no orbital, as between the atoms. Most metals' empty p shells aren't projected on, so their neighbours' counts and shares take in part of that weight.", "The empty d shell of Ca is projected on for the shares, and not for the counts.", "The d shell of Ca is wide enough to take in part of the neighbours' states, so its weight in the filled states can be too high.", "These states are calculated without spin–orbit coupling, which would split At 6p and Se 4p.", "The remaining notes are on the crystal's structure and ground state.", "Nearly all the compounds of At from which the hull is built are copies of like elements' compounds, so a missing competing phase is likelier than usual.", "Spin–orbit coupling, left out unless a result names it, is strong in At. In our r²SCAN tests it raised four astatides' formation energies by 0.2 eV per At atom, lowered KAtF₄'s by as much, and narrowed the astatides' gaps by up to 0.9 eV.", "The gap in r²SCAN+rVV10 is typically 20 to 30% too narrow, by our tests.", "With spin–orbit coupling a gap in r²SCAN+rVV10 is usually too narrow, so it needn't be nearer the real one than the gap without."], "values": {"filled_shells": {"Se 4p": {"electrons_per_atom": 5.4, "centre_eV": -1.9, "lower_mark_eV": -2.9, "upper_mark_eV": -1.0}, "At 6p": {"electrons_per_atom": 5.6, "centre_eV": -1.39, "lower_mark_eV": -2.6, "upper_mark_eV": -0.5}}, "shares_within_0.3_eV_of_the_valence_band_top_percent": {"At 6p": 83, "Se 4p": 12, "Ca 3d": 5, "the rest": 1}, "shares_within_0.3_eV_of_the_conduction_band_bottom_percent": {"Ca 3d": 87, "At 6p": 4, "Se 4p": 1, "the rest": 9}, "shares_of_the_highest_filled_state_percent": {"At 6p": 85, "Se 4p": 13, "Ca 3d": 2, "the rest": 1}, "shares_of_the_lowest_empty_state_percent": {"Ca 3d": 88, "At 6p": 3, "the rest": 9}}, "structure": {"cell": {"a": 4.354, "c": 32.192}, "sites": [["Ca", "6c", 0, 0, 0.3846], ["Se", "3a", 0, 0, 0], ["At", "6c", 0, 0, 0.2211]], "relaxed_in": "r²SCAN+rVV10", "starting_structure": "a guess, made by putting other elements into another crystal's structure, with its cell estimated from like compounds, by learned potentials and a fit to DFT's volumes"}, "ground_state": {"method": "r²SCAN+rVV10", "program": "our DFT code", "energy_above_hull_meV_per_atom": 22, "magnetic_order": "none"}, "run_times": {"this_property": ["Our DFT code, r²SCAN+rVV10 single point with density of states, 2 runs (5 atoms, 7×7×7 k-mesh, 15×15×15 k-mesh for the density of states): 10 to 31 s each on 16 vCPUs.", "Of these, the runs added for the analysis of the shells (methods run: r²SCAN+rVV10) used 8.3 vCPU-minutes.", "Of these, the runs added for the analysis of the band edges (methods run: r²SCAN+rVV10) used 2.7 vCPU-minutes.", "A calculation may also rest on runs that weren't added for it."]}}